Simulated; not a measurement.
{"property": "cleavage with guests", "host": "GaN", "host_structure": "wurtzite", "plane": "(1 0 -1 0)", "guest": "Mn on Ga sites", "coverage": "1.51 per nm², which is 1 in 4 of the plane's own cells", "series": ["The cleavage of wurtzite GaN on (1 0 -1 0), with guests on Ga sites, 1 in 4 cells", "The cleavage of wurtzite GaN on (1 0 -1 0), with Mn on Ga sites"], "definition": "The guests lie in an ordered sheet at the cut. The work of separation is the energy to part the crystal at a cut, per unit area, and so is the sum of the two new faces' energies. The rigid one moves the two sides apart with no atom relaxed, and the traction is its slope with the opening. The relaxed work's change for each guest is the guest's energy on the new face less that in the crystal, which is the segregation energy in Rice and Wang's theory of embrittlement. A negative one weakens the crystal. The number of guests is fixed, as in a fast fracture, and every cell is neutral. The relaxed work takes them from their lowest form in the crystal to their lowest on a face, and the rigid one parts the crystal as it has relaxed around them. The rigid values are those of one cut. The cut one layer further along, or one that leaves the guests on the other half, can be weaker. Other defects of the same atoms in the crystal, such as an interstitial guest beside a vacancy, weren't searched, and may be lower. The z axis is the plane's normal, so a slab's upper face is (1 0 -1 0).", "method": "r²SCAN in VASP 6.6.1 (a patched build), on 64 sites that are 11.0 Å thick, in a cell of 8.22 × 8.22 Å at 78°, with about 12.5 Å of vacuum once they're apart. The learned potential PET-MAD ranked the plane's cuts, of which r²SCAN's lowest was taken, and searched the clean faces for a reconstruction in this cell. It then relaxed the guest from the faces' outermost Ga sites, and from each sort of Ga site in the crystal, in 87 relaxations. r²SCAN relaxed the lowest forms, and every value and structure here is DFT's. In the crystal the plane's lattice and the cell's lean were held, and its height relaxed on the coarser mesh, so the traction at no opening isn't quite zero. The guest started from 10.5 and 3.5 μB, which VASP spreads over all its valence electrons, so that its d shell gets under half. Proposed forms in which a layer peels off were left out, since in a metastable crystal they begin another phase. So were clean faces on which the search's heat or hard shakes had put an atom on another element's site, or sunk one metal below another, which takes diffusion. The slab's middle, with 16 of its atoms, was held as in the crystal. The rest was relaxed on 8 k-points, and the energy is on 15 k-points, with Gaussian smearing of 0.1 eV and, where its faces differ, a dipole correction. A relaxation had that only if the slab has a gap and its two vacuum levels differ by over 1 eV. The closed cell has the same points in the plane, and its cut was opened by lengthening its third vector, with fewer points along that as it opens. All values are from plane waves to 600 eV and the PAW datasets Ga_h, N_GW_new and Mn_sv_GW. Stresses were corrected for the basis's Pulay stress. Moments, parallel on each face, were tried on the atoms that lose bonds, in the rigid cut and in any low slab with a gap under 0.6 eV. A magnetic state is given if it's over 4 meV lower, so where moments are just setting in, a traction can be too high by a few per cent of the peak. PBEsol and r²SCAN+rVV10 repeated the key energies, and the traction at r²SCAN's peak, as single points on its structures, strained to their own lattices, but for r²SCAN+rVV10, which is on r²SCAN's. HSE06 repeated the relaxed work on the unstrained structures and 4 k-points, with r²SCAN's change to the finer mesh added. The other functionals had the starting moments of r²SCAN's magnetic states, and tried no others. Bader's charges are from critic2. Neighbours are listed out to 2.38 Å, or to 1.22 times the nearest one's distance if that is more, and gaps are those on the k-mesh. There is no spin–orbit coupling, zero-point motion or temperature.", "known_errors": "Values of this sort haven't been checked against measurements. In a few tests, a finer k-mesh, a thicker slab or single points in a second code, our DFT code, moved a guest's change in the relaxed work by about 0.01 eV, or under 1% of its cell's work. A harder search of 9 random cases moved none by over 0.01 eV. Those forms are included, but a face, or a guest on a site, may have a lower one too. The changes in the rigid work and the traction depend far more on the guest's form, and on how it lies to the cut: with N in AlN, two equally low forms give the first as 0.0 and −1.0 eV. ", "change_in_the_relaxed_work_eV_per_guest": {"r2SCAN": -0.99, "PBEsol": -0.95, "r2SCAN+rVV10": -1.0, "HSE06": -1.02}, "agreement_on_that_change": "The methods agree on the sign. They span 0.07 eV, or 7% of their mean size.", "change_in_the_relaxed_work_percent": {"r2SCAN": -6.5, "PBEsol": -6.5, "r2SCAN+rVV10": -5.9, "HSE06": -6.9}, "change_in_the_rigid_work_eV_per_guest": {"r2SCAN": -1.19, "PBEsol": -1.03, "r2SCAN+rVV10": -1.19}, "change_in_the_peak_traction_percent": {"r2SCAN": -6.0, "PBEsol": -5.2, "r2SCAN+rVV10": -5.7}, "agreement_on_the_traction's_change": "The methods agree on the sign. They span 0.8 percentage points, or 14% of their mean size.", "relaxed_work_of_separation_J_per_m2": {"with_guests": {"r2SCAN": 3.47, "PBEsol": 3.32, "r2SCAN+rVV10": 3.88, "HSE06": 3.34}, "clean": {"r2SCAN": 3.71, "PBEsol": 3.55, "r2SCAN+rVV10": 4.13, "HSE06": 3.58}}, "peak_traction_GPa": {"with_guests": {"r2SCAN": 35.1, "PBEsol": 34.2, "r2SCAN+rVV10": 36.4}, "clean": {"r2SCAN": 37.4, "PBEsol": 36.0, "r2SCAN+rVV10": 38.6}}, "cut": {"bonds_broken_in_the_cell": "8 Ga–N of 1.95 Å", "outermost_atoms": "4 Ga + 4 N on both faces", "gap_between_its_atomic_planes_ang": 1.84}, "perfect_crystal_r2SCAN": {"space_group": "P6_3mc (186)", "conventional_cell_to_which_the_indices_refer": {"a_ang": 3.187, "c_ang": 5.192, "gamma": 120.0}, "gap_eV": 2.31, "atoms": [{"element": "Ga", "neighbours_ang": "4 N at 1.950", "bader_charge_e": 1.63}, {"element": "N", "neighbours_ang": "4 Ga at 1.950", "bader_charge_e": -1.63}]}, "guest_in_the_crystal_r2SCAN": {"distance_from_the_cut's_middle_ang": 0.91, "neighbours_ang": "1 N at 1.919, 1 N at 1.981, 2 N at 2.007", "bader_charge_e": 1.5, "moment_muB": 3.51, "expansion_along_the_normal_ang": 0.03, "gap_eV": 0.35, "starts_on_the_coarser_mesh": [{"start": "one of the search's, from 10.5 μB on the guest", "ended": "as the one given"}, {"start": "one of the search's, from 3.5 μB on the guest", "energy_eV": 0.0}, {"start": "a shake of the best", "energy_eV": 0.0}], "structure": {"cell_ang": [[6.375, -5.192, 0.0], [6.375, 5.192, 0.0], [0.0, 0.0, 11.071]], "atoms_ang": ["Ga 0.000 0.005 0.946", "N 0.000 -1.952 0.918", "Ga 1.593 -2.597 1.842", "N 1.591 -4.557 1.847", "Ga 1.596 -0.004 3.697", "N 1.591 -1.960 3.684", "Ga 3.181 -2.598 4.611", "N 3.185 -4.554 4.615", "Ga 3.189 -0.001 6.457", "N 3.178 -1.955 6.445", "Ga 4.775 -2.592 7.367", "N 4.780 -4.551 7.380", "Ga 4.777 -0.007 9.218", "N 4.738 -1.959 9.190", "N 6.375 -4.518 10.169", "Ga 3.190 -0.003 0.924", "N 3.186 -1.960 0.921", "Ga 4.773 -2.601 1.858", "N 4.775 -4.558 1.855", "Ga 4.782 -0.004 3.693", "N 4.775 -1.959 3.698", "Ga 6.375 -2.596 4.611", "N 6.375 -4.555 4.616", "Ga 6.375 0.000 6.457", "N 6.375 -1.956 6.451", "Ga 7.975 -2.592 7.367", "N 7.969 -4.551 7.380", "Ga 7.972 -0.007 9.218", "N 8.012 -1.959 9.190", "Ga 9.568 -2.591 10.143", "N 9.568 -4.550 10.153", "Ga 6.375 -0.013 0.926", "N 6.375 -1.983 0.970", "Ga 7.977 -2.601 1.858", "N 7.975 -4.558 1.855", "Ga 7.968 -0.004 3.693", "N 7.975 -1.959 3.698", "Ga 9.568 -2.598 4.611", "N 9.564 -4.554 4.615", "Ga 9.561 -0.001 6.457", "N 9.572 -1.955 6.445", "Ga 11.158 -2.590 7.380", "N 11.157 -4.547 7.381", "Ga 11.145 0.013 9.223", "N 11.170 -1.945 9.226", "Ga 12.750 -2.600 10.149", "N 12.750 -4.565 10.151", "Ga 9.560 -0.003 0.924", "N 9.563 -1.960 0.921", "Ga 11.157 -2.597 1.842", "N 11.159 -4.557 1.847", "Ga 11.154 -0.004 3.697", "N 11.159 -1.960 3.684", "Ga 12.750 -2.598 4.611", "N 12.750 -4.554 4.614", "Ga 12.750 0.000 6.459", "N 12.750 -1.956 6.452", "Ga 14.342 -2.590 7.380", "N 14.342 -4.547 7.381", "Ga 14.355 0.013 9.223", "N 14.329 -1.945 9.226", "Ga 15.931 -2.591 10.143", "N 15.931 -4.550 10.153", "Mn 6.375 -2.599 10.158"]}}, "guest_on_a_face_r2SCAN": {"face": "upper", "height_over_the_host's_outermost_atom_ang": -0.05, "neighbours_ang": "1 N at 1.801, 2 N at 1.948", "bader_charge_e": 1.4, "moment_muB": 3.53, "slab_gap_eV": 0.93, "ionisation_energy_of_the_highest_filled_level_which_may_be_a_surface_state_eV": {"upper_face": 4.83, "lower_face": 5.1}, "moment_muB_per_cell": 4.0, "starts_on_the_coarser_mesh": [{"start": "one of the search's, from 10.5 μB on the guest", "ended": "as the one given"}, {"start": "one of the search's, from 3.5 μB on the guest", "energy_eV": 0.0}, {"start": "one of the search's, from 10.5 μB on the guest", "energy_eV": 0.73, "face": "upper", "height_over_the_host's_outermost_atom_ang": -0.85, "neighbours_ang": "2 N at 1.889, 1 N at 1.984, 1 N at 2.052", "moment_muB": 3.46}, {"start": "a shake of the best", "energy_eV": 0.0}], "structure": {"cell_ang": [[6.375, -5.192, 0.0], [6.375, 5.192, 0.0], [0.0, 0.0, 21.7]], "atoms_ang": ["Ga 0.000 -0.175 6.527", "N 0.000 -1.971 6.280", "Ga 1.593 -2.591 7.079", "N 1.594 -4.542 7.155", "Ga 1.594 -0.028 9.058", "N 1.593 -1.973 9.021", "Ga 3.187 -2.597 9.930", "N 3.187 -4.552 9.930", "Ga 3.187 -0.001 11.771", "N 3.187 -1.956 11.771", "Ga 4.787 -2.619 12.665", "N 4.781 -4.566 12.669", "Ga 4.759 -0.016 14.597", "N 4.720 -1.971 14.536", "N 6.375 -4.368 15.344", "Ga 3.187 -0.175 6.527", "N 3.187 -1.971 6.282", "Ga 4.781 -2.591 7.080", "N 4.781 -4.542 7.155", "Ga 4.781 -0.028 9.058", "N 4.781 -1.972 9.021", "Ga 6.375 -2.597 9.930", "N 6.375 -4.552 9.930", "Ga 6.375 -0.001 11.771", "N 6.375 -1.956 11.771", "Ga 7.962 -2.619 12.665", "N 7.969 -4.566 12.669", "Ga 7.991 -0.016 14.597", "N 8.029 -1.971 14.536", "Ga 9.605 -2.758 15.181", "N 9.566 -4.558 15.421", "Ga 6.375 -0.176 6.527", "N 6.375 -1.971 6.282", "Ga 7.969 -2.591 7.080", "N 7.968 -4.542 7.155", "Ga 7.969 -0.028 9.058", "N 7.968 -1.972 9.021", "Ga 9.562 -2.597 9.930", "N 9.562 -4.552 9.930", "Ga 9.562 -0.001 11.771", "N 9.562 -1.956 11.771", "Ga 11.156 -2.608 12.652", "N 11.155 -4.559 12.679", "Ga 11.160 0.065 14.593", "N 11.195 -1.911 14.570", "Ga 12.750 -2.809 15.180", "N 12.750 -4.617 15.404", "Ga 9.562 -0.175 6.527", "N 9.562 -1.971 6.282", "Ga 11.156 -2.591 7.079", "N 11.156 -4.542 7.155", "Ga 11.156 -0.028 9.058", "N 11.156 -1.973 9.021", "Ga 12.750 -2.597 9.930", "N 12.750 -4.552 9.930", "Ga 12.750 -0.001 11.771", "N 12.750 -1.956 11.771", "Ga 14.343 -2.608 12.652", "N 14.344 -4.559 12.679", "Ga 14.339 0.065 14.593", "N 14.304 -1.911 14.570", "Ga 15.894 -2.758 15.181", "N 15.933 -4.558 15.421", "Mn 6.375 -2.567 15.374"]}}, "clean_slab_r2SCAN": {"slab_gap_eV": 1.92, "ionisation_energy_of_the_highest_filled_level_which_may_be_a_surface_state_eV": 5.81, "largest_move_from_the_crystal's_sites_ang": 0.32}, "rigid_opening_with_guests_r2SCAN": {"columns": ["opening_ang", "energy_J_per_m2", "traction_GPa", "gap_eV", "largest_moment_muB"], "rows": ["0 | 0.0 | 0.22 | 0.35 | 3.51", "0.25 | 0.463 | 30.5 | 0.38 | 3.6", "0.45 | 1.13 | 35.1 | 0.41 | 3.64", "0.65 | 1.816 | 32.9 | 0.44 | 3.67", "0.9 | 2.564 | 26.6 | 0.46 | 3.7", "1.4 | 3.557 | 14.1 | 0.48 | 3.74", "2.2 | 4.205 | 4.33 | 0.36 | 3.77", "apart | 4.49 | – | 0.46 | 3.77"]}, "rigid_opening_clean_r2SCAN": {"columns": ["opening_ang", "energy_J_per_m2", "traction_GPa", "gap_eV"], "rows": ["0 | 0.0 | 0.19 | 2.31", "0.25 | 0.491 | 32.5 | 2.12", "0.45 | 1.204 | 37.4 | 1.92", "0.65 | 1.931 | 35.0 | 1.71", "0.9 | 2.73 | 28.5 | 1.45", "1.4 | 3.792 | 15.0 | 1.02", "2.2 | 4.479 | 4.8 | 0.72", "apart | 4.778 | – | 0.74"]}, "run_times": ["r²SCAN relaxation of the crystal, in VASP (4 atoms): 266 s on 16 vCPUs (AMD EPYC).", "a search of cuts and their faces on the learned potential PET-MAD (16 atoms): 116 s on 16 vCPUs (AMD EPYC).", "r²SCAN relaxation of a slab, in VASP (16 atoms): 957 s on 16 vCPUs (AMD EPYC).", "r²SCAN relaxation of a slab, from a shake, in VASP (16 atoms): 682 s on 16 vCPUs (AMD EPYC).", "a search of faces in a wider cell on the learned potential PET-MAD (64 atoms): 796 s on 16 vCPUs (AMD EPYC).", "r²SCAN relaxation of a slab, in VASP, 6 runs (64 atoms): 1,325 to 7,011 s each on 32 vCPUs (AMD EPYC).", "r²SCAN relaxation of a slab, from a shake, in VASP, 2 runs (64 atoms): 5,684 to 8,143 s each on 32 vCPUs (AMD EPYC).", "a search of a guest's sites on the learned potential PET-MAD (64 atoms): 532 s on 16 vCPUs (AMD EPYC).", "r²SCAN single point of the closed cell, in VASP, 5 runs (64 atoms): 371 to 4,017 s each on 32 vCPUs (AMD EPYC, Intel Xeon).", "r²SCAN single point of a slab, in VASP, 6 runs (64 atoms): 1,349 to 20,202 s each on 32 vCPUs (AMD EPYC, Intel Xeon).", "r²SCAN single point of a partly opened cut, in VASP, 12 runs (64 atoms): 931 to 10,039 s each on 32 vCPUs (AMD EPYC, Intel Xeon).", "PBEsol relaxation of the crystal, in VASP (4 atoms): 34 s on 16 vCPUs (AMD EPYC).", "PBEsol single point of the closed cell, in VASP, 2 runs (64 atoms): 658 to 1,280 s each on 32 vCPUs (AMD EPYC, Intel Xeon).", "PBEsol single point of a slab, in VASP, 4 runs (64 atoms): 1,044 to 2,719 s each on 32 vCPUs (AMD EPYC).", "PBEsol single point of a partly opened cut, in VASP, 2 runs (64 atoms): 614 to 1,484 s each on 32 vCPUs (AMD EPYC, Intel Xeon).", "r²SCAN+rVV10 single point of the closed cell, in VASP, 2 runs (64 atoms): 1,183 to 4,249 s each on 32 vCPUs (AMD EPYC).", "r²SCAN+rVV10 single point of a slab, in VASP, 4 runs (64 atoms): 1,398 to 5,793 s each on 32 vCPUs (AMD EPYC, Intel Xeon).", "r²SCAN+rVV10 single point of a partly opened cut, in VASP, 2 runs (64 atoms): 1,674 to 6,961 s each on 32 vCPUs (AMD EPYC, Intel Xeon).", "HSE06 single point of the closed cell, in VASP, 2 runs (64 atoms): 3,722 to 24,521 s each on 32 vCPUs (AMD EPYC).", "HSE06 single point of a slab, in VASP, 2 runs (64 atoms): 10,898 to 28,947 s each on 32 vCPUs (AMD EPYC, Intel Xeon).", "r²SCAN trial of moments, in VASP, 5 runs (64 atoms): 2,783 to 5,949 s each on 32 vCPUs (AMD EPYC, Intel Xeon).", "r²SCAN relaxation of the crystal with its guest, in VASP, 4 runs (64 atoms): 6,320 to 7,979 s each on 32 vCPUs (AMD EPYC).", "r²SCAN relaxation of the crystal with its guest, from a shake, in VASP (64 atoms): 7,326 s on 32 vCPUs (AMD EPYC).", "a single point, in VASP, with no result as it passed its time limit: 36,004 s on 32 vCPUs (AMD EPYC)."]}